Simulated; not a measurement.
{"formula": "Rh2TaSi", "space_group": "I4/mmm", "property": "Bader charges", "method": {"name": "r²SCAN, with Bader's analysis of the density", "program": "our DFT code", "known_error": "In our tests on over 100 crystals, our DFT code's and VASP's mean charges of an element differed by 0.01 e in the median, and by about 0.3 e at most, in perchlorates, where our DFT code's match a calculation with all the electrons."}, "notes": ["A Bader charge is not an oxidation state: in a salt it's usually smaller, and in an alloy it also counts how the atoms share the space.", "Our own script averages the atoms' charges, and gives any maximum of the density on a bond between two like atoms of a non-metal or metalloid to those atoms.", "Electrons between the atoms, as in an electride, count as an atom's unless the density has a maximum there.", "The values leave out spin–orbit coupling."], "values": {"mean_charges_e": {"Rh": -0.68, "Ta": 1.46, "Si": -0.1}, "mean_basin_volumes_Å3": {"Rh": 15.6, "Ta": 12.4, "Si": 13.5}}, "structure": {"cell": {"a": 3.881, "c": 7.579}, "sites": [["Rh", "4d", 0, 0.5, 0.25], ["Ta", "2a", 0, 0, 0], ["Si", "2b", 0, 0, 0.5]], "relaxed_in": "r²SCAN", "starting_structure": "a guess, made by putting other elements into a known structure and scaling its cell"}, "ground_state": {"method": "r²SCAN", "program": "our DFT code", "energy_above_hull_meV_per_atom": 159, "magnetic_order": "none"}, "run_times": {"this_property": ["Our DFT code, r²SCAN single point with Bader charges (4 atoms, 3,456 k-points): 18 s on 4 vCPUs (AMD EPYC)."]}}